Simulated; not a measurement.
{"formula": "Cs2K4Be2O5", "space_group": "C2/m", "property": "effective masses", "method": {"name": "r²SCAN without spin–orbit coupling or phonons, as the bare bands' conductivity masses, averaged over each edge's carriers at 300 K", "program": "The DFT code and BoltzTraP2 26.3.1", "known_error": "We have no test on bands as narrow as its holes', whose masses depend strongly on the functional, and whose real carriers often hop as small polarons, while in our tests the electrons' masses of 12 semiconductors were 8% off HSE06's."}, "notes": ["A carrier's mass is the harmonic mean over directions.", "The distance to the next band is the least at one k-point, among the states within 0.1 eV of the edge.", "A density-of-states mass gives the effective density of states at 300 K, and can lie under the conductivity mass where a band isn't parabolic.", "Values are capped at 50 mₑ. A heavier mass is only rough, and the interpolation's noise can make it far too light.", "Coordinates of k are in the reciprocal axes of the conventional cell.", "The remaining notes are on the crystal's structure and ground state.", "The gap in r²SCAN is typically 20 to 30% too narrow, by our tests."], "structure": {"cell": {"a": 6.69, "b": 11.009, "c": 6.515, "beta": 95.35}, "sites": [["Cs", "4i", 0.3347, 0, 0.7012], ["K", "4g", 0, 0.236, 0], ["K", "4h", 0, 0.2264, 0.5], ["Be", "4i", 0.1789, 0, 0.1793], ["O", "2a", 0, 0, 0], ["O", "8j", 0.2329, 0.3757, 0.7357]], "relaxed_in": "r²SCAN", "starting_structure": "a guess, made by putting other elements into another crystal's structure, and relaxing or resizing it with learned potentials"}, "values": {"electron_mass_mₑ": 0.44, "electron_masses_by_direction_mₑ": {"at 18° from the normal to the bc plane": 0.41, "across that direction": 0.46}, "electron_density_of_states_mass_mₑ": 0.43, "effective_density_of_conduction_states_at_300_K_per_cm3": 7.1e+18, "conduction_bottom_at": "Γ", "distance_to_the_next_conduction_band_eV": 1.34, "hole_mass_mₑ": 24, "hole_masses_by_direction_mₑ": {"along b": 18, "at 11° from the normal to the bc plane": 19, "at 11° from c": "over 50"}, "hole_density_of_states_mass_mₑ": 19, "effective_density_of_valence_states_at_300_K_per_cm3": 2e+21, "valence_top_at": "near k = (0, 0, 0.27)", "distance_to_the_next_valence_band_eV": 0.03}, "ground_state": {"method": "r²SCAN", "program": "dft", "energy_above_hull_meV_per_atom": 0, "magnetic_order": "none"}, "notes_on_the_results": {"notes": ["Holes, whose edge lies at a point near k = (0, 0, 0.27): 18.3 mₑ along b, 18.9 at 11° from the normal to the bc plane and 53 at 11° from c, with a harmonic mean of 23.7. Their density-of-states mass, with all bands and valleys, is 18.8 mₑ. At the edge's own wavevector, the next band lies 0.07 eV lower. Among the states within 0.1 eV of the edge, that vertical distance falls to about 0.03 eV."]}, "run_times": {"this_property": ["r²SCAN single point with band energies, 5 runs (13 atoms, 36 k-points): from 8 s (bands at 72 k-points) to 19 s (bands at 320 k-points) on 16 vCPUs (Intel Xeon), summing to 61 s.", "r²SCAN single point with band energies, 2 runs (13 atoms, 36 k-points): 8 s (bands at 1 k-point) and 15 s (bands at 24 k-points) on 4 vCPUs (Intel Xeon).", "BoltzTraP2, band interpolation and Boltzmann transport (13 atoms, 6 bands, 343 irreducible k-points): 29 s on 4 vCPUs (AMD EPYC).", "Together these used 20 vCPU-minutes."]}}